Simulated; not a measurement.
{"formula": "Ra2RuF8", "space_group": "C2/m", "property": "magnetic ordering temperature, exchange couplings and magnons", "method": {"name": "r²SCAN fit to collinear orders' energies, with a classical Monte Carlo", "program": "The DFT code and UppASD 6.0.2", "known_error": "On insulators in our tests, it came within a quarter of the measured ordering temperature for 8 of 17, and was mostly too high."}, "notes": ["These values belong to the calculated collinear order, which may well not be the real one, and another order would have others.", "The couplings are from the energies of collinear orders, with the relaxed crystal held. 10 runs were made, in cells of up to 22 atoms. The k-meshes have 48 to 54 points.", "The Curie–Weiss temperature is much rougher than an ordering temperature, and can have the wrong sign where couplings compete.", "A coupling's neighbours are the number of such pairs that an atom of its first site has, on average.", "With the same couplings, quantum spins S would have mean-field and Curie–Weiss temperatures (S + 1)/S times as large as these classical ones.", "The values leave out spin–orbit coupling.", "The remaining notes are on the crystal's structure and ground state.", "Nearly all the compounds of Ra from which the hull is built are copies of like elements' compounds, so a missing competing phase is likelier than usual.", "The magnetic orders were compared without spin–orbit coupling, which is strong on Ru, and can change which is lowest.", "r²SCAN can choose the wrong magnetic order, or give one to a crystal that really has none."], "caution": "Some of these results are doubtful; see the notes after them.", "structure": {"cell": {"a": 10.957, "b": 8.15, "c": 5.064, "beta": 109.93}, "sites": [["Ra", "4i", 0.3338, 0, 0.6398], ["Ru", "2a", 0, 0, 0], ["F", "4i", 0.1039, 0, 0.7739], ["F", "4i", 0.4103, 0, 0.1948], ["F", "8j", 0.1154, 0.1665, 0.2384]], "relaxed_in": "r²SCAN", "starting_structure": "a guess, made by putting other elements into another crystal's structure, with its cell estimated from like compounds, by learned potentials and a fit to DFT's volumes"}, "values": {"neel_temperature_K": null, "mean_field_temperature_K": 1.9, "curie_weiss_temperature_K": -2.3, "model_keeps_the_order": true, "magnon_bandwidth_meV": 0.54, "fastest_magnon_speed_km_per_s": 0.39, "mean_spins_with_what_they_induce_μB": {"Ru": 2.0}, "chief_couplings": [{"pair": "Ru–Ru", "distance_Å": 5.06, "neighbours": 2, "spins": "opposed", "J_meV": -0.24}, {"pair": "Ru–Ru", "distance_Å": 6.83, "neighbours": 4, "spins": "half opposed", "J_meV": -0.01}, {"pair": "Ru–Ru", "distance_Å": 7.3, "neighbours": 4, "spins": "half opposed", "J_meV": -0.01}, {"pair": "Ru–Ru", "distance_Å": 8.15, "neighbours": 2, "spins": "opposed", "J_meV": -0.01}]}, "ground_state": {"method": "r²SCAN", "program": "dft", "energy_above_hull_meV_per_atom": 47, "magnetic_order": "antiferromagnetic", "kind_of_order_is_decided_in_this_method": false}, "notes_on_the_results": {"notes": ["They are fitted to E = −Σ J e·e over pairs of unit vectors, so a positive J favours parallel spins. There are 4 couplings, out to 8.2 Å, which take in those of longer bonds. The fit misses the energies by 0.00 meV per spin, where those energies span 0.54 meV per spin.", "All of one atom's couplings add up to: Ru +0.49 meV. In such a sum each counts as positive where it favours this order. In the model, parallel spins lie 0.54 meV per spin above this order, with the structure held.", "In the model this order is stable against every small turn, so no spiral, canting or other order lies lower.", "In a classical Monte Carlo (UppASD) it orders at 0.31 K, against 1.9 K in mean field. In two directions or three the order has next to no stiffness against a slow twist, since its couplings are weak there, or cancel. The Monte Carlo's figure then rests on what little holds the order together, and on the shape of the sample that was simulated, so it isn't given as a value. Whether and where the real crystal orders would also depend on quantum fluctuations and on the anisotropy, which is left out.", "The magnons are from linear spin-wave theory without anisotropy. The long waves' speed in the slowest direction couldn't be settled.", "The remaining notes are on the crystal's structure and ground state.", "The magnetic order is undecided, since the lowest states are too close to rank with confidence.", "The gap depends on the order: in r²SCAN and on the same k-points, another state, with a net moment of 2.0 μB per formula unit, has a gap that is 0.06 eV narrower.", "Without a U, the gap in r²SCAN of a compound with moments on an open d shell can be several times too narrow."]}, "run_times": {"this_property": ["r²SCAN single point, 10 runs (22 atoms, spin-polarised): from 28 s to 75 s (both of those: 48 k-points) on 16 vCPUs (Intel Xeon), summing to 8.4 min.", "UppASD, classical Heisenberg Monte Carlo temperature scan with the model's ground state and spin waves (2 spins and 12 couplings per cell, supercells of some thousands of spins): 18 s on 16 vCPUs (AMD EPYC).", "Together these used 2.3 vCPU-hours."]}}